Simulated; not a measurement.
{"subject": "Diffusion of S in place of Ni, with one Ni vacancy, along the coincidence interface of NiAl(110) with two sheets of graphene", "series": ["Vacancies, alone or with a guest, diffusing along the coincidence interface of NiAl(110) with two sheets of graphene, in which the moving element changes", "Diffusion of S in place of Ni, with one Ni vacancy, along interfaces of NiAl (CsCl type), in which the liner or cap changes"], "method": "Plane-wave PAW r²SCAN+rVV10 in our DFT code, at a cutoff of 480 eV, with no spin–orbit coupling, zero-point energy, tunnelling or entropy. The periodic cell has 188 sites and one defect, 8.6 Å from its images. Its size is fixed, as are the atoms at its second interface, 13.7 Å away through the NiAl and 7.0 Å on the other side. The sheets were kept from sliding as a whole. The perfect crystal's cell has 128 sites, and meshes that are about as dense. A learned potential proposed the defect's forms and the hops between them, some of several atoms at once, from 4.5 Å into the NiAl, where heights are negative, to 1.0 Å beyond the interface. The guest wasn't tried on the sites of the C or inside that, where it may lie lower. An optimiser of ours then relaxed on r²SCAN+rVV10's forces the forms that might be lowest, and the forms and saddles of the lowest routes, aiming at 0.03 eV/Å, on 5 k-points and with a Gaussian smearing of 0.25 eV. Those runs had no spin. It passed by those of the host's hops that the potential, corrected by the case's DFT results, put about 0.3 eV or more under their route's top. For some lesser hop it found only a path that stays under the route's top, and no saddle. Hops in which atoms pass from site to site in a ring round the cell, or that take an antisite about half its width from the rest of the defect, were left out. Each relaxed hop was traced from end to end, in steps that move no atom by more than about 1 Å, so a short one may have no points but its ends and its top. No frequencies were calculated. Each energy is a single point on 29 k-points, with a search for lower electronic states, extrapolated from a smearing of 0.15 eV. There the program solves a few k-points and interpolates to the rest, and the search's trials take a coarser mesh. The other methods are such single points on r²SCAN+rVV10's deciding structures, on 29 k-points, scaled to their own volume of NiAl: rev-vdW-DF2 (390 eV, lengths × 1.0083) and RPBE+D4 (390 eV, lengths × 0.9979). Lengths, charges and moments are r²SCAN+rVV10's. A route is a chain of hops that carries S on without end, at least partly along the named direction, and its migration barrier is its highest point over that defect's lowest form. A guest and its vacancy or extra atom travel together, within about half the cell's width, so routes on which they part are left out. Of the host's atoms only Ni was sent from site to site, so forms and routes with antisites weren't sought, though any that turned up count. They could raise or lower the barrier. Each migration barrier counts from the lowest state in its own cell, so where the interface binds the mover it can have a higher one than the crystal and still carry more.", "known_errors": "In random cases without a gap, a second search, twice as hard and on another potential, changed the easiest direction's value by 0.03 eV on average (2% of the mean value), and by over 0.1 eV in 4 of 32, and the other direction's by 0.02 eV on average (1% of the mean value), and by over 0.1 eV in 3 of 32. In tests, mostly of metals' grain boundaries, a new search in a cell of about twice the area changed the easiest direction's value by 0.15 eV on average (8% of the mean value), and by over 0.1 eV in 7 of 12, and the other direction's by 0.13 eV on average (6% of the mean value), and by over 0.1 eV in 3 of 11. One ordered boundary or interface at 0 K isn't a real one, which is more disordered and has many routes. ", "lab_check": "This sort missed its lab check, of activation energies along wires' interfaces. Differences between liners or caps were off by 0.39 eV, or 128% of their measured size. Real liners and caps are often amorphous, and ours are crystals.", "clean_interface": {"method": "r²SCAN+rVV10", "surface_cells_of_wire_and_partner": [9, 20], "angle_between_their_shortest_lattice_vectors_deg": 30.0, "wire_strain_percent": 0, "partner_principal_strains_percent": [0.8, -1.2], "wire_thickness_A": 13.7, "partner_thickness_A": 7.0, "wire_atoms_in_a_full_layer": 18, "wire_atoms_added_at_the_interface": 0, "wires_outer_layers": [{"atoms": 18, "spacing_from_the_partners_first_layer_A": 3.64}], "pairs_across_the_interface": {"Al-C": {"shortest_A": 3.58}, "Ni-C": {"shortest_A": 3.73}}, "work_of_separation_J_m2": 0.39, "work_of_parting_one_layer_within_the_wire_J_m2": 4.08, "found_by": "learned potentials' searches over translations and the number of the wire's formula units, with the lowest forms relaxed in r²SCAN+rVV10. The orientation and termination were chosen, and the interface was kept sharp."}, "doubts": ["Some of these results are doubtful; see the notes after them."], "in_the_perfect_crystal": [{"defect": "S in place of Ni, with one Ni vacancy", "searched": {"PET-MAD": {"starts": 20, "forms": 4, "paths": 28}, "r²SCAN+rVV10": {"forms": 2, "paths": 3}}, "forms": [{"form": "A", "S": {"neighbours_A": {"Al": [2.38, 2.38, 2.38, 2.38]}, "next_atom_beyond_those_A": 2.75, "Voronoi_volume_A3": 13.4, "from_the_nearest_Ni_site_A": 0.41, "Bader_charge_e": -1.9}, "emptiest_Ni_site_before_it_was_emptied": {"neighbours_A": {"Al": [2.47, 2.47, 2.47, 2.47, 2.47, 2.47, 2.47, 2.47], "Ni": [2.86, 2.86, 2.86, 2.86, 2.86, 2.86]}, "next_atom_beyond_those_A": 4.04, "Voronoi_volume_A3": 11.7}, "nearest_atom_to_that_site_now_A": 2.42, "S_to_that_A": 2.45, "over_the_lowest_form_eV": {"r²SCAN+rVV10": 0.0}}, {"form": "B", "S": {"neighbours_A": {"Al": [2.41, 2.41, 2.49, 2.5, 2.6, 2.61, 2.74, 2.74], "Ni": [2.64, 2.86, 2.94, 2.95]}, "next_atom_beyond_those_A": 3.07, "Voronoi_volume_A3": 12.7, "from_the_nearest_Ni_site_A": 0.27, "Bader_charge_e": -1.77}, "emptiest_Ni_site_before_it_was_emptied": {"neighbours_A": {"Al": [2.47, 2.47, 2.47, 2.47, 2.47, 2.47, 2.47, 2.47], "Ni": [2.86, 2.86, 2.86, 2.86, 2.86, 2.86]}, "next_atom_beyond_those_A": 4.04, "Voronoi_volume_A3": 11.7}, "nearest_atom_to_that_site_now_A": 2.35, "S_to_that_A": 4.29, "over_the_lowest_form_eV": {"r²SCAN+rVV10": 0.3}}], "main_hops": [{"hop": 1, "between_forms": ["A", "A"], "atoms_that_move_A": [["S", 2.04]], "S_at_the_top": {"neighbours_A": {"Al": [2.23, 2.23, 2.23, 2.23]}, "next_atom_beyond_those_A": 3.29, "Voronoi_volume_A3": 15.4, "Bader_charge_e": -1.84}, "top_over_its_two_ends_eV": {"r²SCAN+rVV10": [0.75, 0.75]}, "top_over_the_lowest_form_eV": {"r²SCAN+rVV10": 0.75}}, {"hop": 2, "between_forms": ["B", "A"], "atoms_that_move_A": [["Ni", 2.93]], "Ni_at_the_top": {"neighbours_A": {"Al": [2.22, 2.26, 2.3, 2.35], "S": [2.22]}, "next_atom_beyond_those_A": 2.92, "Voronoi_volume_A3": 14.6}, "top_over_its_two_ends_eV": {"r²SCAN+rVV10": [2.44, 2.74]}, "top_over_the_lowest_form_eV": {"r²SCAN+rVV10": 2.74}}], "lowest_route_in_any_direction": {"hops_in_a_repeat": 7, "repeat_A": 2.86, "highest_hop": 2, "migration_barrier_eV": {"r²SCAN+rVV10": 2.74, "rev-vdW-DF2": 2.36, "RPBE+D4": 2.68}}}], "at_the_interface": [{"defect": "S in place of Ni, with one Ni vacancy", "searched": {"PET-MAD": {"starts": 164, "forms": 253, "paths": 534}, "r²SCAN+rVV10": {"forms": 60, "paths": 30, "further_tops_looked_at": 32}}, "forms": [{"form": "A", "S": {"height_A": -1.05, "neighbours_A": {"Al": [2.28, 2.28, 2.56]}, "next_atom_beyond_those_A": 3.0, "Voronoi_volume_A3": 22.0, "from_the_nearest_Ni_site_A": 1.63, "Bader_charge_e": -1.59}, "emptiest_Ni_site_before_it_was_emptied": {"height_A": -1.91, "neighbours_A": {"Al": [2.39, 2.39, 2.48, 2.48, 2.48, 2.48], "Ni": [2.8, 2.8, 2.85, 2.86]}, "next_atom_beyond_those_A": 3.73, "Voronoi_volume_A3": 15.5}, "nearest_atom_to_that_site_now_A": 1.7, "S_to_that_A": 1.7, "over_the_lowest_form_eV": {"r²SCAN+rVV10": 0.0}}, {"form": "B", "S": {"height_A": -1.05, "neighbours_A": {"Al": [2.28, 2.28, 2.57]}, "next_atom_beyond_those_A": 3.1, "Voronoi_volume_A3": 22.0, "from_the_nearest_Ni_site_A": 1.64, "Bader_charge_e": -1.59}, "emptiest_Ni_site_before_it_was_emptied": {"height_A": -1.91, "neighbours_A": {"Al": [2.39, 2.39, 2.48, 2.48, 2.48, 2.48], "Ni": [2.8, 2.8, 2.85, 2.86]}, "next_atom_beyond_those_A": 3.8, "Voronoi_volume_A3": 15.5}, "nearest_atom_to_that_site_now_A": 1.7, "S_to_that_A": 1.7, "over_the_lowest_form_eV": {"r²SCAN+rVV10": 0.02}}, {"form": "C", "S": {"height_A": -1.05, "neighbours_A": {"Al": [2.28, 2.28, 2.58]}, "next_atom_beyond_those_A": 3.24, "Voronoi_volume_A3": 21.9, "from_the_nearest_Ni_site_A": 1.66, "Bader_charge_e": -1.58}, "emptiest_Ni_site_before_it_was_emptied": {"height_A": -1.91, "neighbours_A": {"Al": [2.39, 2.39, 2.48, 2.48, 2.48, 2.48], "Ni": [2.8, 2.8, 2.85, 2.86]}, "next_atom_beyond_those_A": 3.73, "Voronoi_volume_A3": 15.5}, "nearest_atom_to_that_site_now_A": 1.68, "S_to_that_A": 1.68, "over_the_lowest_form_eV": {"r²SCAN+rVV10": 0.03}}, {"form": "D", "S": {"height_A": -0.85, "neighbours_A": {"Ni": [2.22], "Al": [2.32, 2.32]}, "next_atom_beyond_those_A": 2.94, "Voronoi_volume_A3": 19.5, "from_the_nearest_Ni_site_A": 1.55, "Bader_charge_e": -1.37}, "emptiest_Ni_site_before_it_was_emptied": {"height_A": -3.85, "neighbours_A": {"Al": [2.47, 2.47, 2.47, 2.47, 2.48, 2.48, 2.55, 2.55], "Ni": [2.8, 2.8, 2.84, 2.84, 2.86, 2.86]}, "next_atom_beyond_those_A": 4.0, "Voronoi_volume_A3": 11.8}, "nearest_atom_to_that_site_now_A": 2.32, "S_to_that_A": 5.38, "over_the_lowest_form_eV": {"r²SCAN+rVV10": 0.06}}, {"form": "E", "S": {"height_A": -0.88, "neighbours_A": {"Ni": [2.23], "Al": [2.33, 2.36]}, "next_atom_beyond_those_A": 2.93, "Voronoi_volume_A3": 19.1, "from_the_nearest_Ni_site_A": 1.46, "Bader_charge_e": -1.37}, "emptiest_Ni_site_before_it_was_emptied": {"height_A": -1.91, "neighbours_A": {"Al": [2.39, 2.39, 2.48, 2.48, 2.48, 2.48], "Ni": [2.8, 2.8, 2.86, 2.86]}, "next_atom_beyond_those_A": 3.8, "Voronoi_volume_A3": 15.5}, "nearest_atom_to_that_site_now_A": 2.32, "S_to_that_A": 4.57, "over_the_lowest_form_eV": {"r²SCAN+rVV10": 0.26}}, {"form": "F", "S": {"height_A": -0.52, "neighbours_A": {"Al": [2.19, 2.23], "Ni": [2.38, 2.4]}, "next_atom_beyond_those_A": 2.77, "Voronoi_volume_A3": 17.3, "from_the_nearest_Ni_site_A": 2.43}, "emptiest_Ni_site_before_it_was_emptied": {"height_A": -1.91, "neighbours_A": {"Al": [2.39, 2.39, 2.48, 2.48, 2.48, 2.48], "Ni": [2.8, 2.8, 2.86, 2.86]}, "next_atom_beyond_those_A": 3.8, "Voronoi_volume_A3": 15.5}, "nearest_atom_to_that_site_now_A": 2.31, "S_to_that_A": 3.71, "over_the_lowest_form_eV": {"r²SCAN+rVV10": 0.96}}, {"form": "G", "S": {"height_A": -0.48, "neighbours_A": {"Ni": [2.1], "Al": [2.22, 2.33]}, "next_atom_beyond_those_A": 2.73, "Voronoi_volume_A3": 18.8, "from_the_nearest_Ni_site_A": 1.79, "Bader_charge_e": -1.28}, "emptiest_Ni_site_before_it_was_emptied": {"height_A": -1.91, "neighbours_A": {"Al": [2.39, 2.39, 2.48, 2.48, 2.48, 2.48], "Ni": [2.8, 2.8, 2.86, 2.86]}, "next_atom_beyond_those_A": 3.8, "Voronoi_volume_A3": 15.5}, "nearest_atom_to_that_site_now_A": 2.31, "S_to_that_A": 5.91, "over_the_lowest_form_eV": {"r²SCAN+rVV10": 1.15}}, {"form": "H", "S": {"height_A": -1.05, "neighbours_A": {"Al": [2.28, 2.28, 2.59]}, "next_atom_beyond_those_A": 3.09, "Voronoi_volume_A3": 22.7, "from_the_nearest_Ni_site_A": 1.52, "Bader_charge_e": -1.59}, "antisites": ["Ni on Al, 2.6 Å from the empty site"], "atoms_between_sites": ["Al", "S"], "element_of_the_empty_site": "Ni", "emptiest_Ni_site_before_it_was_emptied": {"height_A": -3.85, "neighbours_A": {"Al": [2.47, 2.47, 2.47, 2.47, 2.48, 2.48, 2.55, 2.55], "Ni": [2.8, 2.8, 2.84, 2.84, 2.86, 2.86]}, "next_atom_beyond_those_A": 4.0, "Voronoi_volume_A3": 11.8}, "nearest_atom_to_that_site_now_A": 2.06, "S_to_that_A": 5.36, "host_atoms_well_off_their_sites": 2, "over_the_lowest_form_eV": {"r²SCAN+rVV10": 1.85}}], "main_hops": [{"hop": 1, "between_forms": ["one that isn't listed", "one that isn't listed"], "atoms_that_move_A": [["Ni", 2.87], ["S", 2.5]], "S_at_the_top": {"height_A": -0.84, "neighbours_A": {"Ni": [2.25, 2.38], "Al": [2.39, 2.42]}, "next_atom_beyond_those_A": 3.02, "Voronoi_volume_A3": 17.0, "Bader_charge_e": -1.23}, "top_over_the_lowest_form_eV": {"r²SCAN+rVV10": 1.91}}, {"hop": 2, "between_forms": ["E", "G"], "atoms_that_move_A": [["Ni", 3.11], ["S", 1.36]], "S_at_the_top": {"height_A": -0.93, "neighbours_A": {"Ni": [2.12], "Al": [2.23]}, "next_atom_beyond_those_A": 2.87, "Voronoi_volume_A3": 19.9, "Bader_charge_e": -1.19}, "top_over_its_two_ends_eV": {"r²SCAN+rVV10": [1.66, 0.77]}, "top_over_the_lowest_form_eV": {"r²SCAN+rVV10": 1.92}}, {"hop": 3, "between_forms": ["one that isn't listed", "one that isn't listed"], "atoms_that_move_A": [["Ni", 2.09], ["Al", 1.98]], "Ni_at_the_top": {"height_A": -2.65, "neighbours_A": {"Al": [2.25, 2.37, 2.38, 2.44], "Ni": [2.39, 2.44, 2.52]}, "next_atom_beyond_those_A": 2.91, "Voronoi_volume_A3": 13.8, "Bader_charge_e": -1.37}, "top_over_the_lowest_form_eV": {"r²SCAN+rVV10": 1.99}}, {"hop": 4, "between_forms": ["one that isn't listed", "one that isn't listed"], "atoms_that_move_A": [["Ni", 2.95], ["S", 0.9]], "S_at_the_top": {"height_A": -0.93, "neighbours_A": {"Ni": [2.19, 2.33], "Al": [2.36, 2.48]}, "next_atom_beyond_those_A": 2.95, "Voronoi_volume_A3": 16.9, "Bader_charge_e": -1.21}, "top_over_the_lowest_form_eV": {"r²SCAN+rVV10": 1.99}}, {"hop": 5, "between_forms": ["F", "B"], "atoms_that_move_A": [["Ni", 2.92], ["S", 2.51]], "S_at_the_top": {"height_A": -0.97, "neighbours_A": {"Ni": [2.18], "Al": [2.32, 2.4]}, "next_atom_beyond_those_A": 2.99, "Voronoi_volume_A3": 19.4, "Bader_charge_e": -1.26}, "top_over_its_two_ends_eV": {"r²SCAN+rVV10": [1.06, 2.0]}, "top_over_the_lowest_form_eV": {"r²SCAN+rVV10": 2.02}}, {"hop": 6, "between_forms": ["one that isn't listed", "one that isn't listed"], "atoms_that_move_A": [["Ni", 2.48], ["Al", 1.96]], "Ni_at_the_top": {"height_A": -1.84, "neighbours_A": {"Al": [2.29, 2.44, 2.55], "S": [2.31], "Ni": [2.44, 2.47]}, "next_atom_beyond_those_A": 2.86, "Voronoi_volume_A3": 15.0, "Bader_charge_e": -0.68}, "top_over_the_lowest_form_eV": {"r²SCAN+rVV10": 2.07}}, {"hop": 7, "between_forms": ["D", "H"], "atoms_that_move_A": [["Ni", 2.46], ["Al", 1.93]], "Ni_at_the_top": {"height_A": -1.84, "neighbours_A": {"Al": [2.29, 2.43, 2.55], "S": [2.3], "Ni": [2.44, 2.47]}, "next_atom_beyond_those_A": 2.89, "Voronoi_volume_A3": 15.0, "Bader_charge_e": -0.68}, "top_over_its_two_ends_eV": {"r²SCAN+rVV10": [2.02, 0.23]}, "top_over_the_lowest_form_eV": {"r²SCAN+rVV10": 2.07}}], "lowest_route_along_[001]": {"hops_in_a_repeat": 15, "repeat_A": {"[001]": 8.57, "[1-10]": 0.0}, "highest_hop": 5, "migration_barrier_eV": {"r²SCAN+rVV10": 2.02, "rev-vdW-DF2": 1.74, "RPBE+D4": 2.07}}, "lowest_route_along_[1-10]": {"highest_hop": 7, "migration_barrier_eV": {"r²SCAN+rVV10": 2.07, "rev-vdW-DF2": 1.74, "RPBE+D4": 2.24}}}], "result": {"in the perfect crystal": {"migration_barrier_eV": {"r²SCAN+rVV10": 2.74, "rev-vdW-DF2": 2.36, "RPBE+D4": 2.68}}, "along [001]": {"migration_barrier_eV": {"r²SCAN+rVV10": 2.02, "rev-vdW-DF2": 1.74, "RPBE+D4": 2.07}}, "along [1-10]": {"migration_barrier_eV": {"r²SCAN+rVV10": 2.07, "rev-vdW-DF2": 1.74, "RPBE+D4": 2.24}}, "segregation_energy_eV_negative_if_bound": {"r²SCAN+rVV10": -2.94, "rev-vdW-DF2": -2.54, "RPBE+D4": -2.63}, "easiest_top_over_the_lowest_state_in_the_perfect_crystal_eV": {"r²SCAN+rVV10": -0.92, "rev-vdW-DF2": -0.8, "RPBE+D4": -0.56}, "easiest_direction_less_the_perfect_crystal_eV": {"r²SCAN+rVV10": -0.72, "rev-vdW-DF2": -0.62, "RPBE+D4": -0.61}, "agreement": "The methods agree on the sign. In r²SCAN+rVV10, rev-vdW-DF2 and RPBE+D4 the migration barrier is lower along the interface. They span 0.11 eV, or 15% of the largest.", "with_the_segregation_energy_counted": {"about": "That difference plus the segregation energy is the change in the activation energy of the flux that this defect carries, while it's dilute and in equilibrium with the perfect crystal. A strongly bound one soon fills its sites, and then gains less. Another defect may carry more.", "easiest_direction_less_the_perfect_crystal_eV": {"r²SCAN+rVV10": -3.65, "rev-vdW-DF2": -3.16, "RPBE+D4": -3.24}, "agreement": "The methods agree on the sign. In r²SCAN+rVV10, rev-vdW-DF2 and RPBE+D4 that flux has a lower activation energy along the interface. They span 0.49 eV, or 13% of the largest."}, "second_code": "On the same structures and the relaxations' k-points, r²SCAN+rVV10 gives the easiest route a migration barrier of 1.99 eV in our DFT code and 2.00 eV in VASP, 1% apart.", "log10_rates": {"about": "The common logarithm of (kT/h) exp(−E/kT), per second, with that migration barrier as E. The prefactor is assumed, and entropies and correlation are left out, so it may be off by a few powers of ten. It's for a defect that is already there.", "at_100_C": {"easiest direction": {"r²SCAN+rVV10": -14.4, "rev-vdW-DF2": -10.6, "RPBE+D4": -15.1, "spread": 4.5}, "perfect crystal": {"r²SCAN+rVV10": -24.1, "rev-vdW-DF2": -19.0, "RPBE+D4": -23.3, "spread": 5.1}}, "at_400_C": {"easiest direction": {"r²SCAN+rVV10": -2.0, "rev-vdW-DF2": 0.1, "RPBE+D4": -2.4, "spread": 2.5}, "perfect crystal": {"r²SCAN+rVV10": -7.4, "rev-vdW-DF2": -4.5, "RPBE+D4": -6.9, "spread": 2.9}}}}, "structures": {"of": "S in place of Ni, with one Ni vacancy, at the interface, relaxed in r²SCAN+rVV10", "cell_A": [[8.5725, 0.0, 0.0], [0.0, 12.1234, 0.0], [-4.1205, 0.0, 20.717]], "interface_at_z_A": 10.36, "symbols": "Al Al Al Al Al Al Al Al Al C C C C C C C C C C C C C C C C C C C C C C C C C C C C C C C C C C C C C C C C Ni Ni Ni Ni Ni Ni Ni Ni Ni Al Al Al Al Al Al Al Al Al Al Al Al Al Al Al Al Al Al Al Al Al Al Al Al Al Al Al Al Al Al Al Al Al Al Al Al Al Al Al Al Al Al Al Al Al C C C C C C C C C C C C C C C C C C C C C C C C C C C C C C C C C C C C C C C C Ni Ni Ni Ni Ni Ni Ni Ni Ni Ni Ni Ni Ni Ni Ni Ni Ni Ni Ni Ni Ni Ni Ni Ni Ni Ni Ni Ni Ni Ni Ni Ni Ni Ni Ni Ni Ni Ni Ni Ni Ni Ni Ni S", "lowest_form_A": [[3.7, 2.01, 19.08], [3.7, 6.05, 19.07], [3.7, 10.09, 19.08], [-2.02, 2.01, 19.08], [-2.02, 6.05, 19.07], [-2.02, 10.09, 19.08], [0.84, 2.01, 19.08], [0.84, 6.05, 19.08], [0.84, 10.09, 19.08], [-0.82, 1.2, 15.52], [-0.1, 2.41, 15.52], [-0.82, 3.62, 15.52], [-0.1, 4.84, 15.52], [-0.82, 6.05, 15.52], [-0.1, 7.26, 15.52], [-0.82, 8.47, 15.52], [-0.1, 9.69, 15.52], [-0.82, 10.9, 15.52], [-0.1, 12.11, 15.52], [1.33, 2.41, 15.52], [2.04, 3.62, 15.52], [1.33, 4.84, 15.52], [2.04, 6.05, 15.52], [1.33, 7.26, 15.52], [2.04, 8.47, 15.52], [1.33, 9.69, 15.52], [2.04, 10.9, 15.52], [1.33, 12.11, 15.52], [2.04, 1.2, 15.52], [3.47, 1.2, 15.52], [4.19, 2.41, 15.52], [3.47, 3.62, 15.52], [4.19, 4.84, 15.52], [3.47, 6.05, 15.52], [4.19, 7.26, 15.52], [3.47, 8.47, 15.52], [4.19, 9.69, 15.52], [3.47, 10.9, 15.52], [4.19, 12.11, 15.52], [-2.96, 2.41, 15.52], [-2.24, 3.62, 15.52], [-2.96, 4.84, 15.52], [-2.24, 6.05, 15.52], [-2.96, 7.26, 15.52], [-2.24, 8.47, 15.52], [-2.96, 9.68, 15.52], [-2.24, 10.9, 15.52], [-2.96, 12.11, 15.52], [-2.24, 1.2, 15.52], [2.26, 12.11, 19.26], [2.27, 4.03, 19.25], [2.27, 8.07, 19.25], [-3.45, 12.11, 19.26], [-3.45, 4.03, 19.26], [-3.45, 8.07, 19.26], [-0.59, 12.11, 19.25], [-0.59, 4.03, 19.25], [-0.59, 8.07, 19.25], [7.82, 4.03, 0.45], [7.82, 8.07, 0.45], [7.82, 12.11, 0.45], [2.1, 4.03, 0.45], [2.1, 8.07, 0.45], [2.1, 12.11, 0.45], [4.96, 4.03, 0.45], [4.96, 8.07, 0.45], [4.96, 12.11, 0.45], [7.82, 6.05, 2.52], [7.82, 10.09, 2.47], [7.82, 2.01, 2.47], [2.09, 6.05, 2.52], [2.1, 10.09, 2.47], [2.1, 2.01, 2.47], [4.96, 6.05, 2.52], [4.96, 10.09, 2.47], [4.96, 2.01, 2.47], [-0.76, 8.07, 4.47], [-0.76, 12.11, 4.49], [-0.76, 4.02, 4.47], [2.1, 8.06, 4.48], [2.1, 12.11, 4.48], [2.1, 4.04, 4.48], [4.96, 8.06, 4.48], [4.95, 12.11, 4.48], [4.96, 4.04, 4.48], [-0.76, 10.13, 6.5], [-0.76, 1.97, 6.5], [-0.76, 6.05, 6.74], [2.12, 10.09, 6.49], [2.12, 2.01, 6.49], [2.04, 6.05, 6.6], [4.94, 10.09, 6.49], [4.94, 2.01, 6.49], [5.02, 6.05, 6.6], [-0.76, 12.11, 8.61], [-0.75, 3.9, 8.54], [-0.75, 8.2, 8.54], [2.1, 12.11, 8.62], [2.14, 4.02, 8.55], [2.14, 8.08, 8.55], [4.97, 12.11, 8.62], [4.92, 4.02, 8.56], [4.92, 8.08, 8.56], [-0.89, 1.2, 12.18], [0.53, 1.2, 12.18], [-0.89, 3.62, 12.23], [0.53, 3.62, 12.22], [-0.89, 6.05, 12.3], [0.53, 6.05, 12.28], [-0.89, 8.47, 12.23], [0.53, 8.47, 12.22], [-0.89, 10.9, 12.18], [0.53, 10.9, 12.18], [1.25, 2.41, 12.19], [2.68, 2.41, 12.19], [1.25, 4.84, 12.24], [2.68, 4.84, 12.22], [1.25, 7.26, 12.24], [2.68, 7.26, 12.22], [1.25, 9.68, 12.19], [2.68, 9.68, 12.19], [1.25, 12.11, 12.17], [2.68, 12.11, 12.17], [3.4, 1.2, 12.18], [4.82, 1.2, 12.18], [3.4, 3.62, 12.2], [4.82, 3.62, 12.21], [3.4, 6.05, 12.22], [4.82, 6.05, 12.23], [3.4, 8.47, 12.2], [4.82, 8.47, 12.21], [3.4, 10.9, 12.18], [4.82, 10.9, 12.18], [5.54, 2.41, 12.2], [-1.61, 2.41, 12.2], [5.54, 4.84, 12.24], [-1.61, 4.84, 12.27], [5.54, 7.26, 12.24], [-1.61, 7.26, 12.27], [5.54, 9.69, 12.2], [-1.61, 9.69, 12.2], [5.54, 12.11, 12.18], [-1.61, 12.11, 12.18], [6.39, 2.01, 0.46], [6.39, 6.05, 0.49], [6.39, 10.09, 0.46], [0.67, 2.01, 0.46], [0.67, 6.05, 0.49], [0.67, 10.09, 0.46], [3.53, 2.01, 0.46], [3.53, 6.05, 0.49], [3.53, 10.09, 0.46], [6.39, 4.03, 2.45], [6.39, 8.07, 2.45], [6.38, 12.11, 2.47], [0.67, 4.03, 2.45], [0.67, 8.07, 2.45], [0.68, 12.11, 2.47], [3.53, 4.03, 2.46], [3.53, 8.06, 2.46], [3.53, 12.11, 2.45], [6.42, 6.05, 4.6], [6.39, 10.09, 4.5], [6.39, 2.01, 4.5], [0.64, 6.05, 4.6], [0.67, 10.09, 4.5], [0.67, 2.01, 4.5], [3.53, 6.05, 4.57], [3.53, 10.08, 4.48], [3.53, 2.02, 4.48], [6.41, 8.1, 6.47], [6.37, 12.11, 6.51], [6.41, 4.0, 6.46], [0.65, 8.1, 6.47], [0.7, 12.11, 6.52], [0.65, 4.0, 6.47], [3.53, 8.04, 6.47], [3.53, 12.11, 6.49], [3.53, 4.06, 6.47], [6.35, 10.07, 8.41], [6.35, 2.03, 8.41], [0.71, 10.08, 8.41], [0.71, 2.02, 8.41], [3.53, 10.12, 8.42], [3.53, 1.98, 8.42], [3.53, 6.05, 8.39], [7.78, 6.05, 9.3]], "top_of_the_easiest_route_A": [[3.7, 2.01, 19.08], [3.7, 6.05, 19.07], [3.7, 10.09, 19.08], [-2.02, 2.01, 19.08], [-2.02, 6.05, 19.07], [-2.02, 10.09, 19.08], [0.84, 2.01, 19.08], [0.84, 6.05, 19.08], [0.84, 10.09, 19.08], [-0.82, 1.2, 15.52], [-0.1, 2.41, 15.52], [-0.82, 3.62, 15.52], [-0.1, 4.84, 15.52], [-0.82, 6.05, 15.52], [-0.1, 7.26, 15.52], [-0.82, 8.47, 15.52], [-0.1, 9.69, 15.52], [-0.82, 10.9, 15.52], [-0.1, 12.11, 15.52], [1.33, 2.41, 15.52], [2.04, 3.62, 15.52], [1.33, 4.84, 15.52], [2.04, 6.05, 15.52], [1.33, 7.26, 15.52], [2.04, 8.47, 15.52], [1.33, 9.69, 15.52], [2.04, 10.9, 15.52], [1.33, 12.11, 15.52], [2.04, 1.2, 15.52], [3.47, 1.2, 15.52], [4.19, 2.41, 15.52], [3.47, 3.62, 15.52], [4.19, 4.84, 15.52], [3.47, 6.05, 15.52], [4.19, 7.26, 15.52], [3.47, 8.47, 15.52], [4.19, 9.69, 15.52], [3.47, 10.9, 15.52], [4.19, 12.11, 15.52], [-2.96, 2.41, 15.52], [-2.24, 3.62, 15.52], [-2.96, 4.84, 15.52], [-2.24, 6.05, 15.52], [-2.96, 7.26, 15.52], [-2.24, 8.47, 15.52], [-2.96, 9.68, 15.52], [-2.24, 10.9, 15.52], [-2.96, 12.11, 15.52], [-2.24, 1.2, 15.52], [2.26, 12.11, 19.26], [2.27, 4.03, 19.25], [2.27, 8.07, 19.25], [-3.45, 12.11, 19.26], [-3.45, 4.03, 19.26], [-3.45, 8.07, 19.26], [-0.59, 12.11, 19.25], [-0.59, 4.03, 19.25], [-0.59, 8.07, 19.25], [7.82, 4.03, 0.45], [7.82, 8.07, 0.46], [7.81, 12.11, 0.44], [2.1, 4.03, 0.45], [2.1, 8.07, 0.45], [2.1, 12.11, 0.44], [4.96, 4.03, 0.45], [4.96, 8.07, 0.45], [4.96, 12.11, 0.44], [7.82, 6.05, 2.47], [7.79, 10.09, 2.47], [7.8, 2.02, 2.46], [2.1, 6.06, 2.47], [2.11, 10.1, 2.47], [2.11, 2.01, 2.46], [4.95, 6.06, 2.49], [4.97, 10.09, 2.48], [4.96, 2.02, 2.46], [-0.73, 8.06, 4.53], [-0.79, 12.12, 4.45], [-0.77, 4.03, 4.49], [2.07, 8.08, 4.53], [2.12, 12.13, 4.44], [2.11, 4.03, 4.49], [4.94, 8.07, 4.51], [4.97, 12.09, 4.49], [4.96, 4.05, 4.48], [-0.71, 10.02, 6.54], [-0.76, 2.03, 6.48], [-0.73, 6.04, 6.52], [2.1, 10.14, 6.38], [2.11, 2.0, 6.46], [2.07, 6.12, 6.56], [5.0, 10.06, 6.6], [4.96, 1.96, 6.5], [4.94, 6.04, 6.46], [-0.73, 12.18, 8.5], [-0.76, 3.97, 8.6], [-0.9, 7.79, 8.6], [2.08, 12.12, 8.54], [2.1, 3.97, 8.61], [2.47, 7.61, 9.11], [4.89, 12.02, 8.58], [5.0, 3.87, 8.65], [4.97, 7.99, 8.59], [-0.89, 1.2, 12.23], [0.53, 1.2, 12.24], [-0.89, 3.62, 12.17], [0.53, 3.62, 12.18], [-0.89, 6.05, 12.19], [0.53, 6.05, 12.18], [-0.89, 8.48, 12.25], [0.53, 8.48, 12.27], [-0.89, 10.9, 12.31], [0.53, 10.9, 12.34], [1.25, 2.41, 12.2], [2.68, 2.41, 12.2], [1.25, 4.84, 12.17], [2.68, 4.84, 12.18], [1.25, 7.26, 12.22], [2.68, 7.26, 12.21], [1.25, 9.69, 12.33], [2.67, 9.69, 12.28], [1.25, 12.11, 12.29], [2.68, 12.11, 12.26], [3.39, 1.2, 12.22], [4.82, 1.2, 12.21], [3.39, 3.62, 12.18], [4.82, 3.62, 12.17], [3.4, 6.05, 12.19], [4.82, 6.05, 12.19], [3.4, 8.48, 12.24], [4.82, 8.48, 12.23], [3.39, 10.9, 12.27], [4.82, 10.9, 12.25], [5.54, 2.41, 12.19], [-1.61, 2.41, 12.19], [5.54, 4.84, 12.17], [-1.61, 4.84, 12.17], [5.54, 7.26, 12.2], [-1.61, 7.26, 12.21], [5.54, 9.69, 12.25], [-1.61, 9.69, 12.27], [5.54, 12.11, 12.24], [-1.61, 12.11, 12.26], [6.38, 2.01, 0.46], [6.38, 6.05, 0.47], [6.38, 10.09, 0.47], [0.67, 2.0, 0.48], [0.67, 6.05, 0.47], [0.67, 10.09, 0.47], [3.53, 2.01, 0.46], [3.53, 6.05, 0.47], [3.53, 10.09, 0.47], [6.38, 4.04, 2.46], [6.39, 8.07, 2.47], [6.38, 12.12, 2.44], [0.67, 4.03, 2.49], [0.67, 8.09, 2.5], [0.66, 12.11, 2.44], [3.53, 4.04, 2.46], [3.52, 8.08, 2.47], [3.55, 12.12, 2.44], [6.42, 6.08, 4.51], [6.39, 10.06, 4.55], [6.37, 2.01, 4.49], [0.68, 6.01, 4.48], [0.64, 10.14, 4.44], [0.66, 2.02, 4.46], [3.48, 6.08, 4.52], [3.56, 10.08, 4.47], [3.55, 2.02, 4.48], [6.36, 8.04, 6.5], [6.43, 12.05, 6.52], [6.36, 4.01, 6.5], [0.64, 12.16, 6.36], [0.69, 4.06, 6.5], [3.49, 8.08, 6.56], [3.52, 12.06, 6.5], [3.54, 4.0, 6.49], [6.36, 1.9, 8.43], [6.31, 5.91, 8.4], [1.0, 8.87, 7.98], [0.7, 2.0, 8.36], [0.72, 6.02, 8.49], [3.44, 9.95, 8.38], [3.52, 1.95, 8.41], [3.65, 5.81, 8.41], [0.57, 10.47, 9.39]]}, "notes_on_the_results": {"doubts": ["For S in place of Ni, with one Ni vacancy, at the interface: its route along [1-10] passes a form with an atom on another element's site, and such routes weren't sought systematically."]}, "run_times": ["r²SCAN+rVV10 stresses of the perfect crystal, for its lattice, in our DFT code (2 atoms): 11 s on 16 vCPUs (AMD EPYC).", "search for forms and paths on the learned potential PET-MAD, 2 runs (127 to 187 atoms): 30 to 9,610 s each on 16 vCPUs (AMD EPYC, AMD EPYC 9755).", "r²SCAN+rVV10 relaxations of forms, paths and saddles in our DFT code, 22 runs (127 to 187 atoms): 9 to 221 s each on one H100.", "force constants on the learned potential PET-MAD, from which DFT's optimiser starts, 19 runs (127 to 187 atoms): 47 to 517 s each on 8 vCPUs (AMD EPYC, AMD EPYC 9755, Intel Xeon).", "search for forms and paths on the learned potential PET-MAD, 12 runs (127 to 187 atoms): 2 to 2,328 s each on 8 vCPUs (AMD EPYC, AMD EPYC 9755, Intel Xeon).", "r²SCAN+rVV10 single point, with a search for lower electronic states, in our DFT code, 20 runs (127 to 188 atoms): 33 to 55 s each on one H100.", "rev-vdW-DF2 stresses of the perfect crystal, for its lattice, in our DFT code (2 atoms): 11 s on 16 vCPUs (AMD EPYC).", "rev-vdW-DF2 single point, with a search for lower electronic states, in our DFT code, 10 runs (127 to 188 atoms): 19 to 26 s each on one H100.", "RPBE+D4 stresses of the perfect crystal, for its lattice, in our DFT code (2 atoms): 8 s on 16 vCPUs (AMD EPYC).", "RPBE+D4 single point, with a search for lower electronic states, in our DFT code, 10 runs (127 to 188 atoms): 19 to 36 s each on one H100.", "r²SCAN+rVV10 relaxations of forms, paths and saddles in our DFT code, 4 runs (127 atoms): 241 to 551 s each on 8 vCPUs (AMD EPYC 9755, Intel Xeon).", "r²SCAN+rVV10 single point, with a search for lower electronic states, in our DFT code (128 atoms): 40 s on one H200."]}